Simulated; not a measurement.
{"formula": "SrYCuS3", "space_group": "Pnma", "property": "Bader charges", "method": {"name": "r²SCAN, with Bader's analysis of the density", "program": "our DFT code", "known_error": "In our tests on over 100 crystals, our DFT code's and VASP's mean charges of an element differed by 0.01 e in the median, and by about 0.3 e at most, in perchlorates, where our DFT code's match a calculation with all the electrons."}, "notes": ["A Bader charge is not an oxidation state: in a salt it's usually smaller, and in an alloy it also counts how the atoms share the space.", "Our own script averages the atoms' charges, and gives any maximum of the density on a bond between two like atoms of a non-metal or metalloid to those atoms.", "The remaining notes are on the crystal's structure and ground state.", "r²SCAN puts Cu's and Ag's filled d levels too high, so such a compound's gap is typically 0.6 to 1.1 eV too narrow, and can close."], "structure": {"cell": {"a": 10.267, "b": 3.932, "c": 12.987}, "sites": [["Sr", "4c", 0.2247, 0.25, 0.0018], ["Y", "4c", 0.4832, 0.25, 0.7584], ["Cu", "4c", 0.2659, 0.25, 0.2767], ["S", "4c", 0.0921, 0.25, 0.3903], ["S", "4c", 0.237, 0.25, 0.6741], ["S", "4c", 0.4495, 0.25, 0.3812]], "relaxed_in": "r²SCAN", "starting_structure": "a guess, made by putting other elements into another crystal's structure, and relaxing or resizing it with learned potentials"}, "values": {"mean_charges_e": {"Sr": 1.56, "Y": 2.0, "Cu": 0.39, "S": -1.32}, "mean_basin_volumes_Å3": {"Sr": 18.7, "Y": 14.1, "Cu": 13.3, "S": 28.3}}, "ground_state": {"method": "r²SCAN", "program": "our DFT code", "energy_above_hull_meV_per_atom": 0, "magnetic_order": "none"}, "run_times": {"this_property": ["Our DFT code, r²SCAN single point with Bader charges (24 atoms, 84 k-points): 15 s on 16 vCPUs (AMD EPYC)."]}}